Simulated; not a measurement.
{"formula": "Lu3GaSe2", "space_group": "Immm", "property": "orbital make-up of the electronic states", "method": {"name": "r²SCAN, with Löwdin's projections of the states", "program": "our DFT code", "known_error": "In our tests on 61 crystals, our DFT code and VASP agreed within 0.05 eV on a centre and 1 point on a share nine times in ten, but another choice of orbitals often changes a share by 10 to 60% of itself, and typically moves a centre by 0.1 eV, or by 0.3 for an early metal's d and 0.7 for a metal's p."}, "notes": ["Our DFT code projects the states on free atoms' orbitals, made orthogonal by Löwdin's method, and our own script averages over energy, so counts and shares are approximate.", "A shell's centre is the mean energy of the middle 80% of its filled states, over all its element's atoms, and its marks are the means around their 10% and 90% points. Its count includes its share of the bonds, so a formally empty shell has one too.", "Energies are from the Fermi level, and states are counted down to −12 eV, or −17 for Lu 5d, Ga 4s, Ga 4p and Se 4p. A shell may have gaps between its marks, so its centre is a mean and needn't be a level. Weight in a distant band can pull a mark far out, and the centre too.", "Densities of states are of both spins, and are converged to about 5%, except beside narrow peaks and in dips. Those at the Fermi level are averaged over about 0.1 eV, so beside a steep edge they take in its tail.", "The rest of the states lies in shells that aren't named, such as most elements' outer s, or in no orbital, as between the atoms. Most metals' empty p shells aren't projected on, so their neighbours' counts and shares take in part of that weight.", "The d shell of Lu is wide enough to take in part of the neighbours' states, so its weight in the filled states and at the Fermi level can be too high.", "r²SCAN puts Lu's filled 4f levels too high, so their centre is too shallow.", "These states are calculated without spin–orbit coupling, which would split Lu 4f and Se 4p."], "structure": {"cell": {"a": 3.915, "b": 5.674, "c": 12.364}, "sites": [["Lu", "2a", 0, 0, 0], ["Lu", "4i", 0, 0, 0.3392], ["Ga", "2d", 0.5, 0, 0.5], ["Se", "4j", 0.5, 0, 0.1707]], "relaxed_in": "r²SCAN", "starting_structure": "a guess, made by putting other elements into another crystal's structure, and relaxing or resizing it with learned potentials"}, "values": {"filled_shells": {"Lu 5d": {"electrons_per_atom": 2.1, "centre_eV": null, "lower_mark_eV": null, "upper_mark_eV": -0.7}, "Lu 4f": {"electrons_per_atom": 14.0, "centre_eV": -5.69, "lower_mark_eV": -5.9, "upper_mark_eV": -5.6}, "Ga 4s": {"electrons_per_atom": 1.1, "centre_eV": -6.37, "lower_mark_eV": -7.5, "upper_mark_eV": -4.6}, "Ga 4p": {"electrons_per_atom": 2.6, "centre_eV": -1.54, "lower_mark_eV": -4.6, "upper_mark_eV": -0.7}, "Se 4p": {"electrons_per_atom": 4.6, "centre_eV": -4.89, "lower_mark_eV": -6.2, "upper_mark_eV": -3.6}}, "states_at_the_fermi_level_per_eV_per_atom": 0.18, "mean_states_per_eV_per_atom_in_ranges_from_the_fermi_level": {"−1.5 to 0 eV": 0.5, "−0.3 to 0 eV": 0.18, "0 to 0.3 eV": 0.19, "0 to 1.5 eV": 0.36}, "shares_at_the_fermi_level_percent": {"Lu 5d": 69, "Ga 4p": 21, "Se 4p": 6, "the rest": 4}, "states_at_the_fermi_level_per_eV_per_atom_of_its_element": {"Lu 5d": 0.24, "Lu 4f": 0.001, "Ga 4s": 0.003, "Ga 4p": 0.22, "Se 4p": 0.03}}, "ground_state": {"method": "r²SCAN", "program": "our DFT code", "energy_above_hull_meV_per_atom": 0, "magnetic_order": "none"}, "notes_on_the_results": {"notes": ["Part of Lu 5d lies far down, among the s bands, which pull its lower mark down to −10.2 eV, and can pull its centre too, which comes out at −3.41 eV, so neither is given as a value.", "Within 1.5 eV of the Fermi level the density of states, per eV and atom and averaged over about 0.1 eV, is highest (1.14) at −1.35 eV. It stays above half of that from −1.53 to −0.98 eV, which reaches beyond those 1.5 eV. Within 1.5 eV of the Fermi level it is lowest (0.17) at −0.10 eV."]}, "run_times": {"this_property": ["Our DFT code, r²SCAN single point with density of states (6 atoms, 10×10×10 k-mesh, 18×18×18 k-mesh for the density of states): 32 s on 16 vCPUs (AMD EPYC)."]}}